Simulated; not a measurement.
{"formula": "LiSr2C3H", "space_group": "P4/mbm", "property": "band gap", "method": {"name": "HSE06, without phonons or spin–orbit coupling, but for the values that name the coupling", "program": "dft", "known_error": "In our tests on 150 semiconductors to which it gave 1 to 4 eV, HSE06 missed the measured gap by 0.3 eV on average, and was up to about 1 eV too narrow in ionic ones."}, "notes": ["HSE06's band edges were sought on its k-mesh, at points where the ground state's bands lie at or near their edges, and where its own levels pointed to a narrower gap. So a place that symmetry doesn't fix is usually taken from those bands, and is only rough.", "Coordinates of k are in the reciprocal axes of the conventional cell."], "structure": {"cell": {"a": 7.173, "c": 3.969}, "sites": [["Li", "2a", 0, 0, 0], ["Sr", "4h", 0.1816, 0.6816, 0.5], ["C", "2d", 0, 0.5, 0], ["C", "4g", 0.3693, 0.8693, 0], ["H", "2b", 0, 0, 0.5]], "relaxed_in": "r²SCAN", "starting_structure": "a guess, made by putting other elements into another crystal's structure, and relaxing or resizing it with learned potentials"}, "values": {"band_gap_eV": 1.95, "gap_type": "indirect", "valence_top_at": "Z", "conduction_bottom_at": "near k = (0.09, 0.09, 0)", "least_direct_gap_eV": 2.37, "least_direct_gap_at": "Γ", "band_gap_with_spin_orbit_eV": 1.95}, "ground_state": {"method": "r²SCAN", "program": "dft", "energy_above_hull_meV_per_atom": 0, "band_gap_eV": 1.59, "magnetic_order": "none"}, "notes_on_the_results": {"notes": ["Spin–orbit coupling doesn't change the gap in r²SCAN on this structure, and so is taken not to change HSE06's."]}, "run_times": {"this_property": ["HSE06 single point with band energies (14 atoms, 54 k-points, bands at 6 k-points): 14 s on 16 vCPUs (Intel Xeon).", "r²SCAN+SOC single point with band energies (14 atoms, 48 k-points, with a search for the band edges over many further k-points): 10 s on 16 vCPUs (Intel Xeon).", "Together these used 6.4 vCPU-minutes.", "Of these, the runs added for a study of the band edges with spin–orbit coupling (methods run: r²SCAN+SOC) used 2.7 vCPU-minutes.", "A calculation may also rest on runs that weren't added for it."]}}